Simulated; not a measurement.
{"material": "R-3m Ca₂AsI(0001) on P6₃mc CdSe(0001)A", "family": "junctions of semiconductors and insulators", "design": {"substrate": "CdSe", "film": "Ca2AsI", "fit": 1}, "method": "One abrupt interface between two stoichiometric slabs in vacuum, at 0 K, with the film strained to the substrate. Each crystal was relaxed beforehand in r²SCAN+rVV10 in VASP. The learned potential PET-MAD ranked its faces and endings, and with D3 chose the arrangement, and but for a ferromagnet set the film's thinning and inner displacements and each slab's far face, which DFT holds as they are. r²SCAN+rVV10 in our DFT code (PAW, 480 eV, dipole correction) relaxed up to 6 Å on each side of the interface, and the same atoms of each slab alone, for up to three pairs of endings. The values are those of the pair with the highest work of separation less what its two cuts cost in the potential. Band edges are those of the unstrained bulk crystals in HSE06, plus any spin–orbit shift from r²SCAN in VASP, lined up by the atoms' potentials in each slab's middle, and followed to the interface along any field there.", "check_against_measurements": {"summary": "The valence offsets were compared with published measurements on 103 pairs, whatever face was measured, and the conduction offsets on 40, many of them derived from measured gaps. They were 0.91 and 0.93 eV off (root mean square). Half of the valence offsets were within 0.38 eV, but 19 missed by over 1 eV, and the worst by 3.9 eV. Sorted afterwards, those with a face that is said to be made neutral by a partly filled plane, or with a warning of a field, did no better than predicting no change, and those with a gap of over 6 eV were about 1.2 eV off. The work and the dipole are unchecked. About a fifth of the library was added after this comparison: most of its magnets, ordered alloys and semimetals, every crystal of over 24 atoms, and those with Pr, Nd or a noble gas.", "properties": {"valence offset": {"bar": "missed, with a mean error in a change of 0.92 eV, against a bar of 0.35 and 1.76 for predicting no change", "least_change_taken_as_resolved": "0.95 eV"}, "conduction offset": {"bar": "missed, with a mean error in a change of 0.70 eV, against a bar of 0.35 and 1.42 for predicting no change", "least_change_taken_as_resolved": "0.95 eV"}}}, "known_limit": "Our DFT code often warns that a k-mesh, which is shifted off Γ, lacks the crystal's symmetry. For 107 bulk crystals with that warning, the HSE06 gaps were within 0.1 eV of VASP's. Its effect on the slabs is untested.", "warnings": ["CdSe's bare levels, and so the dipole, are those of its partly filled plane, and may be far from a real surface's.", "Ca₂AsI's bare levels, and so the dipole, are those of its partly filled plane, and may be far from a real surface's.", "Nothing tests whether the two crystals would react, or whether this interface could be grown. Other faces, endings or oxygen contents can give very different values."], "caution": "Some of these results are doubtful; see the notes after them.", "substrate": {"formula": "CdSe", "space_group": "P6_3mc", "lattice_lengths_A": [4.328, 4.328, 7.049], "face": "(0001)A", "cells_in_the_ending": 4, "outer_planes_before_relaxing": "Se, Cd₄ at 2.7 Å", "hse06_gap_eV": 1.46, "spin_orbit_coupling_included": true, "bare_ionisation_energy_eV": 6.77, "bare_electron_affinity_eV": 5.32}, "film": {"formula": "Ca2AsI", "space_group": "R-3m", "lattice_lengths_A": [4.372, 4.372, 22.211], "face": "(0001)", "cells_in_the_ending": 2, "outer_planes_before_relaxing": "I, Ca₂ at 2.3 Å", "hse06_gap_eV": 2.1, "spin_orbit_coupling_included": true, "bare_ionisation_energy_eV": 5.03, "bare_electron_affinity_eV": 2.92}, "fit": "4 cells of Ca₂AsI(0001) on 4 of CdSe(0001)A, with [2-1-10] along [11-20], in 64.9 Å² and 104 atoms; the film is strained by −1.0% and −1.0% in the plane and +0.9% along its normal", "values": {"valence_offset_eV": 1.59, "conduction_offset_eV": 2.24, "work_of_separation_J_per_m2": 0.75, "shortest_distance_across_A": 2.82, "interface_dipole_eV": -0.15, "alignment": "a broken gap (type III), with the lower conduction edge in CdSe and the higher valence edge in Ca₂AsI"}, "standard_errors": {"valence_offset_eV": 0.2, "conduction_offset_eV": 0.2}, "definitions": {"valence_offset_eV": "The film's valence edge less the substrate's.", "conduction_offset_eV": "The film's conduction edge less the substrate's.", "work_of_separation_J_per_m2": "The energy to part the interface into two relaxed slabs, with the film still strained.", "shortest_distance_across_A": "The shortest distance between an atom of the substrate and one of the film.", "interface_dipole_eV": "How far joining raises the film's levels against the substrate's, from where a common vacuum level puts them.", "standard_errors": "Rough allowances for tied endings, a field in a slab or charge in r²SCAN's bands. They aren't statistical, and leave out the method's own error."}, "search": ["the learned potential PET-MAD, with D3's dispersion, relaxed 32 placings, and has a work of separation of 1.12 J/m² for this one", "CdSe(0001)A is made neutral by a partly filled outer plane, and ends, before relaxing and in 4 cells of its face, in Se, Cd₄ at 2.7 Å", "Ca₂AsI(0001) is made neutral by a partly filled outer plane, and ends, before relaxing and in 2 cells of its face, in I, Ca₂ at 2.3 Å"], "other_endings": [], "bonding": "shortest distance across 2.82 Å (I–Cd, the film's atom first); contacts within 1.17 times their covalent radii and 0.7 Å of both atoms' shortest: I–Cd 3.1 per nm² at 2.82 Å, Ca–Se 4.6 per nm² at 2.96 Å", "structure": {"cell_A": [[8.657, 0.0, 0.0], [-4.328, 7.497, 0.0], [0.0, 0.0, 60.48]], "symbols": "Se Se Se Cd Cd Cd Cd Se Se Se Se Cd Cd Cd Cd Se Se Se Se Cd Cd Cd Cd Se Se Se Se Cd Cd Cd Cd Se Se Se Se Cd Cd Cd Cd Se Se Se Se Cd Cd Cd Cd Se Se Se Se Cd Cd Cd Cd Se I Ca Ca As As Ca Ca I I Ca Ca As As Ca Ca I I Ca Ca As As Ca Ca I I Ca Ca As As Ca Ca I I Ca Ca As As Ca Ca I I Ca Ca As As Ca Ca I", "substrate_atoms": 56, "positions_from_the_learned_potential_A": [[4.39, 5.04, 6.78], [2.16, 1.19, 6.78], [-0.06, 5.03, 6.78], [2.16, 5.75, 7.85], [3.89, 2.75, 7.85], [-2.16, 6.25, 7.86], [0.44, 2.76, 7.86], [2.16, 6.25, 10.45], [4.33, 2.5, 10.45], [-2.16, 6.25, 10.52], [-0.0, 2.5, 10.45], [6.49, 1.25, 11.34], [4.33, 5.0, 11.34], [2.16, 1.25, 11.34], [-0.0, 5.01, 11.34], [6.49, 1.25, 13.99], [4.33, 5.0, 13.99], [2.16, 1.25, 13.99], [0.0, 5.0, 13.99], [2.16, 6.25, 14.86], [4.33, 2.5, 14.86], [-2.16, 6.25, 14.86], [0.0, 2.5, 14.86], [2.16, 6.25, 17.52], [4.33, 2.5, 17.52], [-2.16, 6.25, 17.52], [0.0, 2.5, 17.52], [6.49, 1.25, 18.39], [4.33, 5.0, 18.39], [2.16, 1.25, 18.39], [0.0, 5.0, 18.39], [6.49, 1.25, 21.04], [4.33, 5.0, 21.04], [2.16, 1.25, 21.04], [0.0, 5.0, 21.04], [2.16, 6.25, 21.91], [4.33, 2.5, 21.91], [-2.16, 6.25, 21.91], [0.0, 2.5, 21.91], [2.16, 6.25, 24.56], [4.33, 2.5, 24.56], [-2.16, 6.25, 24.56], [0.0, 2.5, 24.56], [6.5, 1.27, 25.4], [4.35, 4.99, 25.39], [2.16, 1.25, 25.38], [-0.02, 4.98, 25.4], [6.59, 1.33, 28.09], [4.36, 4.97, 28.07], [2.06, 1.29, 28.05], [-0.02, 4.85, 28.09], [2.12, 6.26, 28.21], [4.3, 2.41, 28.74], [-2.1, 6.3, 28.75], [0.05, 2.45, 29.4], [-0.04, 2.5, 31.91], [-2.11, 6.17, 53.7], [-0.18, 5.07, 51.48], [2.24, 1.17, 51.67], [-0.06, 7.5, 49.98], [2.1, 3.75, 50.24], [2.15, 6.21, 48.7], [-2.28, 6.28, 48.62], [2.1, 1.25, 46.4], [-0.06, 4.99, 46.4], [-0.06, 7.5, 44.12], [2.1, 3.75, 44.12], [-2.23, 6.25, 42.66], [-0.06, 2.5, 42.66], [-0.06, 5.0, 41.2], [4.27, 5.0, 41.2], [2.1, 3.74, 38.93], [-0.06, 7.49, 38.93], [-2.26, 6.21, 36.61], [2.14, 6.23, 36.58], [2.11, 1.25, 35.3], [-0.06, 5.01, 35.21], [4.21, 0.04, 33.77], [2.02, 3.63, 33.65], [-2.18, 6.26, 31.62], [4.38, 2.43, 53.7], [6.31, 1.32, 51.48], [4.4, 4.92, 51.67], [6.43, 3.75, 49.98], [4.26, 7.5, 50.24], [-0.01, 2.47, 48.7], [4.21, 2.53, 48.62], [4.27, 4.99, 46.4], [6.43, 1.25, 46.4], [6.43, 3.75, 44.12], [4.26, 7.5, 44.12], [4.27, 2.5, 42.66], [2.1, 6.25, 42.66], [6.43, 1.25, 41.2], [2.1, 1.25, 41.2], [4.27, 7.49, 38.93], [6.43, 3.74, 38.93], [4.29, 2.56, 36.61], [-0.08, 2.51, 36.66], [4.26, 5.01, 35.07], [6.43, 1.25, 35.21], [-2.13, 3.7, 33.58], [0.01, 0.14, 33.65], [4.28, 2.46, 31.62]], "relaxed_positions_A": [[4.39, 5.04, 6.78], [2.16, 1.19, 6.78], [-0.06, 5.03, 6.78], [2.16, 5.75, 7.85], [3.89, 2.75, 7.85], [-2.16, 6.25, 7.86], [0.44, 2.76, 7.86], [2.16, 6.25, 10.45], [4.33, 2.5, 10.45], [-2.16, 6.25, 10.52], [-0.0, 2.5, 10.45], [6.49, 1.25, 11.34], [4.33, 5.0, 11.34], [2.16, 1.25, 11.34], [-0.0, 5.01, 11.34], [6.49, 1.25, 13.99], [4.33, 5.0, 13.99], [2.16, 1.25, 13.99], [0.0, 5.0, 13.99], [2.16, 6.25, 14.86], [4.33, 2.5, 14.86], [-2.16, 6.25, 14.86], [0.0, 2.5, 14.86], [2.16, 6.25, 17.52], [4.33, 2.5, 17.52], [-2.16, 6.25, 17.52], [0.0, 2.5, 17.52], [6.49, 1.25, 18.39], [4.33, 5.0, 18.39], [2.16, 1.25, 18.39], [0.0, 5.0, 18.39], [6.49, 1.25, 21.04], [4.33, 5.0, 21.04], [2.16, 1.25, 21.04], [0.0, 5.0, 21.04], [2.16, 6.25, 21.91], [4.33, 2.5, 21.91], [-2.16, 6.25, 21.91], [0.0, 2.5, 21.91], [2.16, 6.25, 24.56], [4.33, 2.5, 24.56], [-2.16, 6.25, 24.56], [0.0, 2.5, 24.56], [6.5, 1.27, 25.43], [4.34, 4.99, 25.42], [2.15, 1.26, 25.41], [-0.02, 4.98, 25.43], [6.6, 1.32, 28.1], [4.38, 4.96, 28.08], [2.07, 1.29, 28.04], [-0.01, 4.86, 28.1], [2.14, 6.26, 28.27], [4.31, 2.4, 28.81], [-2.09, 6.3, 28.81], [0.08, 2.45, 29.44], [-0.04, 2.5, 31.93], [-2.12, 6.19, 53.7], [-0.18, 5.08, 51.48], [2.24, 1.18, 51.67], [-0.07, 7.51, 49.98], [2.1, 3.76, 50.23], [2.15, 6.23, 48.69], [-2.28, 6.29, 48.61], [2.1, 1.26, 46.39], [-0.06, 5.01, 46.39], [-0.07, 7.51, 44.12], [2.1, 3.76, 44.12], [-2.23, 6.26, 42.66], [-0.07, 2.51, 42.66], [-0.07, 5.01, 41.2], [4.26, 5.01, 41.2], [2.1, 3.76, 38.92], [-0.06, 7.51, 38.92], [-2.26, 6.21, 36.65], [2.13, 6.24, 36.62], [2.1, 1.26, 35.33], [-0.06, 5.01, 35.22], [4.21, 0.04, 33.84], [2.01, 3.64, 33.73], [-2.19, 6.27, 31.63], [4.38, 2.44, 53.7], [6.31, 1.33, 51.48], [4.4, 4.93, 51.67], [6.43, 3.76, 49.98], [4.26, 7.51, 50.23], [-0.01, 2.48, 48.69], [4.21, 2.54, 48.61], [4.26, 5.01, 46.39], [6.43, 1.26, 46.39], [6.43, 3.76, 44.12], [4.26, 7.51, 44.12], [4.26, 2.51, 42.66], [2.1, 6.26, 42.66], [6.43, 1.26, 41.2], [2.1, 1.26, 41.2], [4.26, 7.51, 38.92], [6.43, 3.76, 38.92], [4.29, 2.56, 36.65], [-0.09, 2.52, 36.7], [4.26, 5.01, 35.07], [6.43, 1.25, 35.22], [-2.14, 3.7, 33.65], [-0.01, 0.14, 33.72], [4.27, 2.47, 31.63]], "largest_force_eV_per_A": 0.012}, "notes_on_the_results": {"warnings": ["Alone, the slab of CdSe carries a field, by which its bare levels were moved 0.17 eV.", "In r²SCAN's narrower gaps the two crystals' bands overlap, so charge that passes between them may make the offsets too small."]}, "run_times": ["structure search with the learned potential PET-MAD and D3 (104 atoms): 104 s on 16 vCPUs (Intel Xeon).", "r²SCAN+rVV10 potentials and edges of a bulk crystal in our DFT code, 2 runs (4 atoms): 6 to 8 s each on 16 vCPUs (AMD EPYC).", "HSE06 band edges of a bulk crystal in our DFT code, 2 runs (4 atoms): 9 to 26 s each on 16 vCPUs (AMD EPYC, Intel Xeon).", "r²SCAN+rVV10 relaxation of a slab in our DFT code, 3 runs (48 to 104 atoms): 35 to 742 s each on 16 vCPUs (AMD EPYC, Intel Xeon).", "r²SCAN+rVV10 single point of a slab in our DFT code, 3 runs (48 to 104 atoms): 54 to 716 s each on 16 vCPUs (AMD EPYC)."]}